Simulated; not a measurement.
{"formula": "AgPS2", "space_group": "C2/c", "property": "orbital make-up of the electronic states", "method": {"name": "r²SCAN, with Löwdin's projections of the states", "program": "our DFT code", "known_error": "In our tests on 61 crystals, our DFT code and VASP agreed within 0.05 eV on a centre and 1 point on a share nine times in ten, but another choice of orbitals often changes a share by 10 to 60% of itself, and typically moves a centre by 0.1 eV, or by 0.3 for an early metal's d and 0.7 for a metal's p."}, "notes": ["Our DFT code projects the states on free atoms' orbitals, made orthogonal by Löwdin's method, and our own script averages over energy, so counts and shares are approximate.", "A shell's centre is the mean energy of the middle 80% of its filled states, over all its element's atoms, and its marks are the means around their 10% and 90% points. Its count includes its share of the bonds, so a formally empty shell has one too.", "Energies are from the valence-band top, and states are counted down to −12 eV, or −17 for P 3p and S 3p. A shell may have gaps between its marks, so its centre is a mean and needn't be a level. Weight in a distant band can pull a mark far out, and the centre too.", "The shares of the highest filled and the lowest empty state are means over any states that are degenerate with them. Those within 0.3 eV can differ, since a flatter band nearby can outweigh that state.", "The rest of the states lies in shells that aren't named, such as most elements' outer s, or in no orbital, as between the atoms. Most metals' empty p shells aren't projected on, so their neighbours' counts and shares take in part of that weight.", "The remaining notes are on the crystal's structure and ground state.", "r²SCAN puts Cu's and Ag's filled d levels too high, so such a compound's gap is typically 0.6 to 1.1 eV too narrow, and can close."], "structure": {"cell": {"a": 12.59, "b": 4.573, "c": 12.398, "beta": 90.08}, "sites": [["Ag", "4a", 0, 0, 0], ["Ag", "4e", 0, 0.3546, 0.25], ["P", "8f", 0.2238, 0.1403, 0.854], ["S", "8f", 0.0925, 0.3817, 0.9053], ["S", "8f", 0.1649, 0.0282, 0.1996]], "relaxed_in": "r²SCAN", "starting_structure": "a guess, made by putting other elements into another crystal's structure, and relaxing or resizing it with learned potentials"}, "values": {"filled_shells": {"Ag 4d": {"electrons_per_atom": 9.8, "centre_eV": -3.27, "lower_mark_eV": -4.6, "upper_mark_eV": -1.8}, "P 3p": {"electrons_per_atom": 2.9, "centre_eV": null, "lower_mark_eV": null, "upper_mark_eV": -1.2}, "S 3p": {"electrons_per_atom": 4.5, "centre_eV": -3.45, "lower_mark_eV": -7.2, "upper_mark_eV": -0.7}}, "shares_within_0.3_eV_of_the_valence_band_top_percent": {"S 3p": 59, "Ag 4d": 16, "P 3p": 13, "the rest": 12}, "shares_within_0.3_eV_of_the_conduction_band_bottom_percent": {"P 3p": 41, "S 3p": 32, "Ag 4d": 2, "the rest": 25}, "shares_of_the_highest_filled_state_percent": {"S 3p": 60, "P 3p": 16, "Ag 4d": 13, "the rest": 11}, "shares_of_the_lowest_empty_state_percent": {"P 3p": 40, "S 3p": 34, "Ag 4d": 1, "the rest": 25}}, "ground_state": {"method": "r²SCAN", "program": "our DFT code", "energy_above_hull_meV_per_atom": 80, "magnetic_order": "none"}, "notes_on_the_results": {"notes": ["Part of P 3p lies far down, among the s bands, which pull its lower mark down to −13.3 eV, and can pull its centre too, which comes out at −5.04 eV, so neither is given as a value.", "The remaining notes are on the crystal's structure and ground state.", "Another structure of this formula, one built by analogy with a form of AgAsS₂, in space group R-3, lies 12 meV per atom below the crystal."]}, "run_times": {"this_property": ["Our DFT code, r²SCAN single point with density of states (16 atoms, 108 k-points, 845-point k-mesh for the density of states): 45 s on 16 vCPUs (AMD EPYC)."]}}